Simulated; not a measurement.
{"series": "Adsorption of trimethylsilyl compounds, Me3SiX, on fluorinated monoclinic HfO₂(001), with 7.6 bridging F per nm²", "what_changes": "the group X", "about": "These values are gathered from the members' own records, and the series may have further members that aren't given here. A pair of members is compared in the methods that have both. The methods disagree on it if two put it in opposite orders, each by more than any stated margin, and it's otherwise too close to tell if one is within that margin. Signs are counted likewise. A percentage is null where the mean size is within the margin. Agreement between methods doesn't show that they're right.", "quantities": [{"quantity": "adsorption energy, in eV", "methods_and_checks": ["Plane-wave PAW DFT, with one adsorbate in a periodic slab's cell. A learned potential proposed the poses, r²SCAN+rVV10 relaxed the best, and the other functionals took its lowest structure, which they relaxed again on metals and left as it was elsewhere, so another form may be lower in them. Each value is for the lowest structure found in which the adsorbate stays whole, counted from the clean slab and the free adsorbate, and is negative for binding. A member that reacted in every start, or in effect in its lowest structure, is missing. Reactions weren't searched for and no barrier was calculated, so a member with no remark on a lower product may be only metastable too. Members can also differ in their cell, as each one's coverage shows, and unlike surfaces in their slab's thickness and in how fully they're ended."], "members": [{"member": "SiHMe3", "note": "0.9 per nm²; H bonded to the surface's Hf at 2.11 Å; counted from a metastable form of the clean slab; its class is unchecked against measurements", "r²SCAN+rVV10": -0.86, "rev-vdW-DF2": -0.74, "RPBE-D3": -0.76, "HSE06-D3": -0.97, "ωB97M-V": -0.88}, {"member": "SiMe4", "note": "0.9 per nm²; C bonded to the surface's Hf at 2.81 Å; counted from a metastable form of the clean slab; its class is unchecked against measurements", "r²SCAN+rVV10": -0.62, "rev-vdW-DF2": -0.47, "RPBE-D3": -0.52, "HSE06-D3": -0.71, "ωB97M-V": -0.66}, {"member": "SiMe3Cl", "note": "0.9 per nm²; Cl bonded to the surface's Hf at 2.81 Å; counted from a metastable form of the clean slab; the search also met a lower product of a reaction, at -1.47 eV in r²SCAN+rVV10; its class is unchecked against measurements", "r²SCAN+rVV10": -0.83, "rev-vdW-DF2": -0.68, "RPBE-D3": -0.64, "HSE06-D3": -0.91, "ωB97M-V": -0.88}, {"member": "SiMe3(NMe2)", "note": "0.9 per nm²; N bonded to the surface's Hf at 2.49 Å; counted from a metastable form of the clean slab; its class is unchecked against measurements", "r²SCAN+rVV10": -1.32, "rev-vdW-DF2": -1.05, "RPBE-D3": -1.07, "HSE06-D3": -1.34, "ωB97M-V": -1.42}, {"member": "SiMe3(NHSiMe3)", "note": "0.9 per nm²; C bonded to the surface's Hf at 2.85 Å; counted from a metastable form of the clean slab; its class is unchecked against measurements", "r²SCAN+rVV10": -1.09, "rev-vdW-DF2": -0.81, "RPBE-D3": -0.89, "HSE06-D3": -1.23, "ωB97M-V": -1.15}], "agreement": {"margin": 0.05, "all methods": {"on_each_member's_sign": {"agree": 5, "disagree": 0}, "on_each_pair's_order": {"agree": 9, "disagree": 0, "too_close_to_tell": 1}}, "rev-vdW-DF2 against r²SCAN+rVV10": {"on_each_member's_sign": {"agree": 5, "disagree": 0}, "on_each_pair's_order": {"agree": 9, "disagree": 0, "too_close_to_tell": 1}, "mean_difference": 0.194, "mean_absolute_difference_as_percent_of_the_mean_size": 20.6, "mean_absolute_difference_in_changes_between_members_as_percent_of_their_mean_size": 26.5}, "RPBE-D3 against r²SCAN+rVV10": {"on_each_member's_sign": {"agree": 5, "disagree": 0}, "on_each_pair's_order": {"agree": 9, "disagree": 0, "too_close_to_tell": 1}, "mean_difference": 0.168, "mean_absolute_difference_as_percent_of_the_mean_size": 17.8, "mean_absolute_difference_in_changes_between_members_as_percent_of_their_mean_size": 24.1}, "HSE06-D3 against r²SCAN+rVV10": {"on_each_member's_sign": {"agree": 5, "disagree": 0}, "on_each_pair's_order": {"agree": 9, "disagree": 0, "too_close_to_tell": 1}, "mean_difference": -0.088, "mean_absolute_difference_as_percent_of_the_mean_size": 9.3, "mean_absolute_difference_in_changes_between_members_as_percent_of_their_mean_size": 16.3}, "ωB97M-V against r²SCAN+rVV10": {"on_each_member's_sign": {"agree": 5, "disagree": 0}, "on_each_pair's_order": {"agree": 9, "disagree": 0, "too_close_to_tell": 1}, "mean_difference": -0.054, "mean_absolute_difference_as_percent_of_the_mean_size": 5.7, "mean_absolute_difference_in_changes_between_members_as_percent_of_their_mean_size": 10.8}}}]}